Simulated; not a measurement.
{"material": "Pm-3m LuMg(111) on R3m ZrCl₂(0001)", "family": "metals on semiconductors and insulators", "design": {"substrate": "ZrCl2", "film": "LuMg", "fit": 1}, "method": "One abrupt interface between two stoichiometric slabs in vacuum, at 0 K, with the film strained to the substrate. Indices are on the axes of each space group's standard setting. Each crystal was relaxed beforehand in r²SCAN+rVV10 in VASP. The learned potential PET-MAD ranked its faces and endings, and with D3 chose the arrangement, and but for magnetic metals and some other magnets set the film's thinning and inner displacements and each slab's far face, which DFT holds as they are. r²SCAN+rVV10 in our DFT code (PAW, 480 eV, dipole correction) relaxed up to 6 Å on each side of the interface, and the same atoms of each slab alone, for up to three pairs of endings. The values are those of the pair with the highest work of separation less the cost of its two cuts, which is the potential's less what the bare slabs gain in DFT. Band edges are those of the unstrained bulk crystals in HSE06, plus any spin–orbit shift from r²SCAN in VASP, lined up by the atoms' potentials in each slab's middle, and followed to the interface along any field there.", "check_against_measurements": {"summary": "The barriers were compared with published measurements on 249 pairs, whatever face was measured and with a pair's two barriers related by its measured gap, and were 0.45 eV off for electrons and 0.53 for holes (root mean square), with the largest misses on wide gaps. Their differences between two substrates under one metal beat predicting none, though for electrons only narrowly without the gaps of over 5 eV, but those between two metals on one substrate didn't: they were 0.44 eV off against 0.38, though 70% of those measured at 0.2 eV or more had the right sign. The works were compared with those of 62 pairs, mostly from liquid drops on ceramics or glass and then raised by 28% (the median by which the solid metals' calculated surface energies exceed their liquids' measured surface tensions), and were 0.76 J/m² too high on average, most of all on nitrides, SiC and diamond, and their differences were worse than predicting none (1.04 against 0.54 J/m²). The dipole is unchecked. Where two metals' barriers were calculated to differ by 0.65 eV or more, the measured difference was typically a third of that, so a ranking of metals is the calculation's, and may not hold in real contacts. The 25 electron barriers that were calculated at 0.6 eV or less, with 1.5 eV or more for holes, were 0.5 eV too low on average. About a fifth of the library was added after this comparison: most of its magnets, ordered alloys and semimetals, every crystal of over 24 atoms, and those with Pr, Nd or a noble gas. Eleven electron barriers with those metals, seven of them Cr's, were then 0.77 eV off, or 0.43 without Cr on BN, which was 2.2 eV too low. Three more were stopped unfinished.", "properties": {"electron barrier": {"bar": "missed, with an error in a change of substrate of 0.63 eV, against a bar of 0.40 and 1.31 for predicting no change", "least_change_taken_as_resolved": "0.65 eV"}, "hole barrier": {"bar": "missed, with an error in a change of substrate of 0.80 eV, against a bar of 0.40 and 1.71 for predicting no change", "least_change_taken_as_resolved": "0.8 eV"}}, "failed": {"a barrier's change between two metals on one substrate": "an error of 0.44 eV, against a bar of 0.40 and 0.38 for predicting no change", "work of separation": "an error in a change of 1.04 J/m², against a bar of 0.45 and 0.54 for predicting no change"}}, "known_limit": "Against measurements of liquid metals on crystals with a gap, this method's works of separation did worse than predicting no change. They are those of ideal, clean faces, and can be many times the measured ones, above all on diamond, SiC and nitrides. Where our DFT code holds a lanthanide's 4f shell in the core, it uses pslibrary's PAW files with an added f projector. That projector was set by agreement with VASP, so a repeat in VASP isn't wholly independent. Our DFT code often warns that a k-mesh, which is shifted off Γ, lacks the crystal's symmetry. For 107 bulk crystals with that warning, the HSE06 gaps were within 0.1 eV of VASP's. Its effect on the slabs is untested.", "warnings": ["The 4f electrons of Lu are held in the core, as for a trivalent atom, by pslibrary's PAW files with an added f projector that was set by agreement with VASP.", "Nothing tests how far the two crystals would react in time, or whether this interface could be grown. Other faces, endings or oxygen contents can give very different values."], "substrate": {"formula": "ZrCl2", "space_group": "R3m", "lattice_lengths_A": [3.389, 3.389, 19.423], "face": "(0001)", "cells_in_the_ending": 1, "outer_planes_before_relaxing": "Cl, Zr at 1.7 Å", "on_the_relaxed_bare_face": "each element's outermost atom lies at a depth of 0.0 Å for Cl and 1.7 Å for Zr", "hse06_gap_eV": 1.37, "r2scan_rvv10_gap_without_spin_orbit_coupling_eV": 1.02, "spin_orbit_coupling_included": true, "bare_ionisation_energy_eV": 4.35, "bare_electron_affinity_eV": 2.99}, "film": {"formula": "LuMg", "space_group": "Pm-3m", "lattice_lengths_A": [3.71, 3.71, 3.71], "face": "(111)", "cells_in_the_ending": 1, "outer_planes_before_relaxing": "Lu, Mg at 1.1 Å, Lu at 2.1 Å", "on_the_relaxed_bare_face": "each element's outermost atom lies at a depth of 0.0 Å for Lu and 1.0 Å for Mg", "note": "The lattice lengths are the unstrained crystal's, and the bare levels the strained film's.", "bare_work_function_eV": 2.93}, "fit": "3 cells of LuMg(111) on 7 of ZrCl₂(0001), with [11-2] along [41-50], in 69.6 Å² and 120 atoms; the film is strained by −1.3% and −1.3% in the plane and +0.6% along its normal", "values": {"electron_barrier_eV": 0.44, "hole_barrier_eV": 0.93, "work_of_separation_J_per_m2": 0.47, "shortest_distance_across_A": 2.67, "interface_dipole_eV": -0.49}, "standard_errors": {}, "definitions": {"electron_barrier_eV": "The substrate's conduction edge less the Fermi level.", "hole_barrier_eV": "The Fermi level less the substrate's valence edge.", "work_of_separation_J_per_m2": "The energy to part the interface into two relaxed slabs, with the film still strained.", "shortest_distance_across_A": "The shortest distance between an atom of the substrate and one of the film.", "interface_dipole_eV": "How far joining raises the film's levels against the substrate's, from where a common vacuum level puts them."}, "search": ["the learned potential PET-MAD, with D3's dispersion, relaxed 32 placings of 2 pairs of endings, and has a work of separation of 0.56 J/m² for this one", "ZrCl₂ ends, before relaxing and in one cell of its face, in Cl, Zr at 1.7 Å", "LuMg ends, before relaxing and in one cell of its face, in Lu, Mg at 1.1 Å, Lu at 2.1 Å"], "other_endings": ["in the same DFT with LuMg ending in Mg, Lu at 1.1 Å, Mg at 2.1 Å, which ranks 0.18 J/m² behind: electron barrier 0.49 eV, hole barrier 0.88 eV, dipole +0.21 eV and work of separation 0.28 J/m², with a bare work function of 3.68 eV for LuMg and Mg–Cl nearest across (its joined cell's furthest atom, of Mg, moved 0.29 Å)"], "bonding": "shortest distance across 2.67 Å (Lu–Cl, the film's atom first); contacts within 1.17 times their covalent radii and 0.7 Å of both atoms' shortest: Lu–Cl 10.1 per nm² at 2.67–3.05 Å", "structure": {"cell_A": [[-1.694, 8.805, 0.0], [-6.778, -5.87, 0.0], [0.0, 0.0, 50.4]], "symbols": "Cl Zr Cl Cl Zr Cl Cl Zr Cl Cl Zr Cl Cl Zr Cl Cl Zr Cl Cl Zr Cl Cl Zr Cl Cl Zr Cl Cl Zr Cl Cl Zr Cl Cl Zr Cl Cl Zr Cl Cl Zr Cl Cl Zr Cl Cl Zr Cl Cl Zr Cl Cl Zr Cl Cl Zr Cl Cl Zr Cl Cl Zr Cl Cl Zr Cl Cl Zr Cl Cl Zr Cl Cl Zr Cl Cl Zr Cl Cl Zr Cl Cl Zr Cl Mg Lu Mg Lu Mg Lu Mg Lu Mg Lu Mg Lu Mg Lu Mg Lu Mg Lu Mg Lu Mg Lu Mg Lu Mg Lu Mg Lu Mg Lu Mg Lu Mg Lu Mg Lu", "substrate_atoms": 84, "positions_from_the_learned_potential_A": [[-3.39, -1.96, 6.8], [-3.39, 0.0, 8.52], [-3.39, -1.96, 10.23], [-3.39, -0.0, 13.26], [-5.08, -0.98, 14.97], [-5.08, -2.93, 16.68], [-5.08, -0.98, 19.73], [-3.39, -1.96, 21.44], [-5.08, -0.98, 23.16], [-3.38, -1.95, 26.17], [-3.37, 0.01, 27.89], [-3.41, -1.93, 29.7], [-5.08, 0.98, 6.8], [-5.08, 2.93, 8.52], [-5.08, 0.98, 10.23], [-5.08, 2.93, 13.26], [-6.78, 1.96, 14.97], [-6.78, 0.0, 16.68], [-6.78, 1.96, 19.73], [-5.08, 0.98, 21.44], [-6.78, 1.96, 23.16], [-5.07, 0.98, 26.17], [-5.09, 2.92, 27.9], [-5.07, 0.95, 29.7], [-1.69, 0.98, 6.8], [-1.7, 2.93, 8.52], [-1.69, 0.98, 10.23], [-1.69, 2.93, 13.26], [-3.39, 1.96, 14.97], [-3.39, 0.0, 16.68], [-3.39, 1.96, 19.73], [-1.69, 0.98, 21.44], [-3.39, 1.96, 23.16], [-1.68, 0.99, 26.16], [-1.65, 2.94, 27.89], [-1.65, 0.98, 29.69], [-3.39, 3.91, 6.8], [-3.39, 5.87, 8.52], [-3.39, 3.91, 10.23], [-3.39, 5.87, 13.26], [-5.08, 4.89, 14.97], [-5.08, 2.93, 16.68], [-5.08, 4.89, 19.73], [-3.39, 3.91, 21.44], [-5.08, 4.89, 23.16], [-3.38, 3.92, 26.2], [-3.39, 5.91, 27.89], [-3.38, 3.92, 29.64], [-6.78, 3.91, 6.8], [-5.08, -2.93, 8.52], [-6.78, 3.91, 10.23], [-5.08, -2.93, 13.26], [-6.78, -3.91, 14.97], [-8.47, 2.93, 16.68], [-6.78, -3.91, 19.73], [-6.78, 3.91, 21.44], [-6.78, -3.91, 23.16], [-6.76, 3.92, 26.16], [-5.07, -2.93, 27.89], [-6.78, 3.9, 29.69], [-6.78, -1.96, 6.8], [-6.78, 0.0, 8.52], [-6.78, -1.96, 10.23], [-6.78, -0.0, 13.26], [-1.69, 4.89, 14.97], [-1.69, 2.93, 16.68], [-1.69, 4.89, 19.73], [-6.78, -1.96, 21.44], [-1.69, 4.89, 23.16], [-6.76, -1.94, 26.17], [-6.77, 0.01, 27.89], [-6.74, -1.93, 29.71], [-1.69, 6.85, 6.8], [-0.0, 0.0, 8.52], [-1.69, 6.85, 10.23], [-1.69, 8.8, 13.26], [-1.69, -0.98, 14.97], [-3.39, 5.87, 16.68], [-1.69, -0.98, 19.73], [-1.69, 6.85, 21.44], [-1.69, -0.98, 23.16], [-1.69, 6.85, 26.16], [-8.46, 2.94, 27.87], [-1.69, 6.88, 29.69], [-3.92, 6.85, 43.6], [-6.18, 4.89, 42.47], [-5.05, -0.98, 41.78], [-3.92, 6.85, 40.58], [-6.18, 4.9, 39.4], [-5.05, -0.97, 38.44], [-3.92, 6.85, 37.36], [-6.19, 4.9, 36.28], [-5.05, -0.97, 35.13], [-3.92, 6.84, 34.09], [-4.53, -3.89, 33.13], [-5.08, -0.97, 31.88], [-5.62, 1.96, 43.6], [-7.88, 0.0, 42.47], [-8.44, 2.93, 41.78], [-5.62, 1.96, 40.58], [-7.87, 0.0, 39.4], [-8.44, 2.94, 38.44], [-5.62, 1.96, 37.36], [-7.87, 0.01, 36.29], [-8.44, 2.93, 35.13], [-5.61, 1.98, 34.09], [-7.84, 0.04, 33.16], [-8.47, 2.93, 31.88], [-7.31, -2.93, 43.6], [-2.79, 0.98, 42.47], [-3.36, 3.91, 41.78], [-7.31, -2.93, 40.58], [-2.79, 0.98, 39.4], [-3.36, 3.92, 38.44], [-7.31, -2.93, 37.36], [-2.79, 0.98, 36.28], [-3.36, 3.92, 35.32], [-7.32, -2.93, 34.09], [-2.8, 0.93, 33.15], [-3.33, 3.92, 32.3]], "relaxed_positions_A": [[-3.39, -1.96, 6.8], [-3.39, 0.0, 8.52], [-3.39, -1.96, 10.23], [-3.39, 0.0, 13.26], [-5.08, -0.98, 14.97], [-5.08, -2.93, 16.68], [-5.08, -0.98, 19.73], [-3.39, -1.96, 21.44], [-5.08, -0.98, 23.16], [-3.39, -1.95, 26.15], [-3.38, 0.0, 27.87], [-3.41, -1.94, 29.67], [-5.08, 0.98, 6.8], [-5.08, 2.93, 8.52], [-5.08, 0.98, 10.23], [-5.08, 2.93, 13.26], [-6.78, 1.96, 14.97], [-6.78, 0.0, 16.68], [-6.78, 1.96, 19.73], [-5.08, 0.98, 21.44], [-6.78, 1.96, 23.16], [-5.08, 0.98, 26.16], [-5.1, 2.91, 27.88], [-5.08, 0.95, 29.66], [-1.69, 0.98, 6.8], [-1.7, 2.93, 8.52], [-1.69, 0.98, 10.23], [-1.69, 2.93, 13.26], [-3.39, 1.96, 14.97], [-3.39, 0.0, 16.68], [-3.39, 1.96, 19.73], [-1.69, 0.98, 21.44], [-3.39, 1.96, 23.16], [-1.69, 0.99, 26.15], [-1.65, 2.93, 27.88], [-1.67, 0.98, 29.66], [-3.39, 3.91, 6.8], [-3.39, 5.87, 8.52], [-3.39, 3.91, 10.23], [-3.39, 5.87, 13.26], [-5.08, 4.89, 14.97], [-5.08, 2.93, 16.68], [-5.08, 4.89, 19.73], [-3.39, 3.91, 21.44], [-5.08, 4.89, 23.16], [-3.38, 3.92, 26.2], [-3.39, 5.91, 27.88], [-3.39, 3.92, 29.65], [-6.78, 3.91, 6.8], [-5.08, -2.93, 8.52], [-6.78, 3.91, 10.23], [-5.08, -2.93, 13.26], [-6.78, -3.91, 14.97], [-8.47, 2.93, 16.68], [-6.78, -3.91, 19.73], [-6.78, 3.91, 21.44], [-6.78, -3.91, 23.16], [-6.77, 3.92, 26.16], [-5.07, -2.93, 27.87], [-6.79, 3.9, 29.66], [-6.78, -1.96, 6.8], [-6.78, 0.0, 8.52], [-6.78, -1.96, 10.23], [-6.78, 0.0, 13.26], [-1.69, 4.89, 14.97], [-1.69, 2.93, 16.68], [-1.69, 4.89, 19.73], [-6.78, -1.96, 21.44], [-1.69, 4.89, 23.16], [-6.76, -1.95, 26.15], [-6.77, 0.0, 27.88], [-6.74, -1.94, 29.66], [-1.69, 6.85, 6.8], [-0.0, 0.0, 8.52], [-1.69, 6.85, 10.23], [-1.69, 8.8, 13.26], [-1.69, -0.98, 14.97], [-3.39, 5.87, 16.68], [-1.69, -0.98, 19.73], [-1.69, 6.85, 21.44], [-1.69, -0.98, 23.16], [-1.69, 6.85, 26.16], [-8.47, 2.94, 27.87], [-1.69, 6.87, 29.66], [-3.94, 6.86, 43.67], [-6.2, 4.9, 42.55], [-5.07, -0.97, 41.85], [-3.94, 6.86, 40.66], [-6.2, 4.9, 39.47], [-5.07, -0.97, 38.52], [-3.94, 6.86, 37.44], [-6.2, 4.9, 36.36], [-5.05, -0.96, 35.24], [-3.93, 6.82, 34.17], [-4.53, -3.91, 33.19], [-5.04, -0.97, 32.01], [-5.64, 1.97, 43.67], [-7.9, 0.01, 42.55], [-8.46, 2.94, 41.85], [-5.64, 1.97, 40.66], [-7.9, 0.01, 39.47], [-8.46, 2.94, 38.52], [-5.64, 1.97, 37.44], [-7.89, 0.01, 36.36], [-8.45, 2.93, 35.22], [-5.59, 1.98, 34.18], [-7.85, 0.05, 33.21], [-8.46, 2.94, 31.95], [-7.33, -2.92, 43.67], [-2.81, 0.99, 42.55], [-3.38, 3.92, 41.85], [-7.33, -2.93, 40.66], [-2.81, 0.99, 39.47], [-3.38, 3.92, 38.52], [-7.33, -2.93, 37.44], [-2.8, 0.99, 36.37], [-3.36, 3.91, 35.39], [-7.31, -2.92, 34.18], [-2.78, 0.93, 33.22], [-3.32, 3.91, 32.32]], "largest_force_eV_per_A": 0.019}, "run_times": ["structure search with the learned potential PET-MAD and D3 (120 atoms): 112 s on 16 vCPUs (AMD EPYC).", "r²SCAN+rVV10 potentials and edges of a bulk crystal in our DFT code (3 atoms): 5 s on 16 vCPUs (AMD EPYC).", "HSE06 band edges of a bulk crystal in our DFT code (3 atoms): 15 s on 16 vCPUs (Intel Xeon).", "r²SCAN+rVV10 relaxation of a slab in our DFT code, 4 runs (36 to 120 atoms): 103 to 1,337 s each on 16 vCPUs (Intel Xeon).", "r²SCAN+rVV10 single point of a slab in our DFT code, 4 runs (36 to 120 atoms): 90 to 1,377 s each on 16 vCPUs (Intel Xeon).", "r²SCAN+rVV10 relaxation of a slab in our DFT code (84 atoms): 34 s on 16 vCPUs (Intel Xeon).", "r²SCAN+rVV10 single point of a slab in our DFT code (84 atoms): 88 s on 16 vCPUs (Intel Xeon)."]}